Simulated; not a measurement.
{"series": "Pairs of Mg on a site of Si with a defect on a site of N in β-Si3N4, at the charge -2", "what_changes": "the partner", "about": "These values are gathered from the members' own records, and the series may have further members that aren't given here. A pair of members is compared in the methods that have both. The methods disagree on it if two put it in opposite orders, each by more than any stated margin, and it's otherwise too close to tell if one is within that margin. Signs are counted likewise. A percentage is null where the mean size is within the margin. Agreement between methods doesn't show that they're right.", "quantities": [{"quantity": "the relaxation volume with the Fermi level tied to the valence band's edge, in Å³", "methods_and_checks": ["Plane-wave PAW DFT, from supercells' stresses, with each method on its own lattice. Against measurements, and as a share of their mean size, HSE06 missed the volumes of 12 dopants in Si, Ge, GaAs and diamond by 20% on average, the pressure shifts of 16 levels in Si, Ge, GaAs and InP by 19%, and the traceless dipoles of 6 defects in Si and diamond by 26%, with every clear sign right. Most of those levels' shifts are largely the band's own. No other host was checked, and so no oxide or nitride."], "members": [{"member": "C on a site of N", "note": "In the search this pair lay above its separated parts at every Fermi level, so it isn't bound, and would last only while they can't move.", "HSE06": 13.5, "DD-r²SCAN": 13.3, "r²SCAN": 13.6}, {"member": "a vacancy of N", "HSE06": 7.2, "DD-r²SCAN": 7.2, "r²SCAN": 7.4}], "agreement": {"margin": 0.7, "all methods": {"on_each_member's_sign": {"agree": 2, "disagree": 0}, "on_each_pair's_order": {"agree": 1, "disagree": 0}}, "DD-r²SCAN against HSE06": {"on_each_member's_sign": {"agree": 2, "disagree": 0}, "on_each_pair's_order": {"agree": 1, "disagree": 0}, "mean_difference": -0.1, "mean_absolute_difference_as_percent_of_the_mean_size": 1.0, "mean_absolute_difference_in_changes_between_members_as_percent_of_their_mean_size": 3.2}, "r²SCAN against HSE06": {"on_each_member's_sign": {"agree": 2, "disagree": 0}, "on_each_pair's_order": {"agree": 1, "disagree": 0}, "mean_difference": 0.15, "mean_absolute_difference_as_percent_of_the_mean_size": 1.4, "mean_absolute_difference_in_changes_between_members_as_percent_of_their_mean_size": 1.6}}}]}